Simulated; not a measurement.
{"formula": "Nb13In2", "space_group": "P-1", "property": "plasma frequency and Fermi velocity", "method": {"name": "r²SCAN", "program": "The DFT code and BoltzTraP2 26.3.1", "known_error": "In our tests on 28 metals, its plasma frequencies missed the measured ones by 13% in the median and were mostly too high, most of all in the magnets Fe and FeSn, at 1.7 and 2.6 times the measured."}, "notes": ["BoltzTraP2 interpolated the bands from 8452 irreducible k-points. The sums over the Fermi surface are at 300 K, without spin–orbit coupling. The plasma frequency is Drude's, unscreened. All electrons are taken to have one mean free path λ, which isn't calculated. Correlations that make electrons heavier are left out."], "values": {"plasma_frequency_eV": 2.39, "rms_fermi_velocity_1e5_m_per_s": 2.09, "resistivity_times_mean_free_path_1e-16_ohm_m2": 19.8, "lowest_plasma_frequency_eV": 2.33, "highest_plasma_frequency_eV": 2.43, "resistivity_times_mean_free_path_along_best_axis_1e-16_ohm_m2": 19.2, "resistivity_times_mean_free_path_along_worst_axis_1e-16_ohm_m2": 20.9}, "structure": {"cell": {"a": 7.171, "b": 7.238, "c": 7.27, "alpha": 118.53, "beta": 92.98, "gamma": 117.22}, "sites": [["Nb", "1a", 0, 0, 0], ["Nb", "2i", 0.0702, 0.1991, 0.4542], ["Nb", "2i", 0.1941, 0.5998, 0.4058], ["Nb", "2i", 0.2685, 0.8098, 0.8692], ["Nb", "2i", 0.3409, 0.009, 0.3372], ["Nb", "2i", 0.3987, 0.1778, 0.7807], ["Nb", "2i", 0.4706, 0.4045, 0.2648], ["In", "2i", 0.1405, 0.3973, 0.9274]], "relaxed_in": "r²SCAN", "starting_structure": "a guess, made by putting other elements into another crystal's structure, and relaxing or resizing it with learned potentials"}, "ground_state": {"method": "r²SCAN", "program": "dft", "energy_above_hull_meV_per_atom": 21, "magnetic_order": "none"}, "notes_on_the_results": {"notes": ["The plasma frequency is 2.43 eV at 7° from [011], 2.41 at 15° from [101] and 2.33 at 14° from [110], with a root mean square of 2.39. On their own k-mesh, these sums have 0.92 states per eV and atom at the Fermi level.", "The resistivity times λ is 19.2 × 10⁻¹⁶ Ω m² at 15° from [011], 19.5 at 16° from a and 20.9 at 22° from [01−1], with a harmonic mean of 19.8."]}, "run_times": {"this_property": ["r²SCAN single point with band energies, 18 runs (15 atoms, 210 k-points): from 26 s (bands at 148 k-points) to 2.4 min (bands at 1,056 k-points) on 16 vCPUs, summing to 19 min.", "BoltzTraP2, band interpolation and Boltzmann transport, 4 runs (15 atoms): from 4 s (10 bands, 148 irreducible k-points) to 39 s (11 bands, 2,920 irreducible k-points) on 4 vCPUs (AMD EPYC), summing to 54 s.", "BoltzTraP2, band interpolation and Boltzmann transport (15 atoms, 11 bands, 8,452 irreducible k-points): 2.6 min on 32 vCPUs (AMD EPYC).", "Together these used 6.5 vCPU-hours."]}}